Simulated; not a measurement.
{"material": "Im-3m K(110) on F-43m GaSb(110)", "family": "metals on semiconductors and insulators", "design": {"substrate": "GaSb", "film": "K", "fit": 1}, "method": "One abrupt interface between two stoichiometric slabs in vacuum, at 0 K, with the film strained to the substrate. Indices are on the axes of each space group's standard setting. Each crystal was relaxed beforehand in r²SCAN+rVV10 in VASP. The learned potential PET-MAD ranked its faces and endings, and with D3 chose the arrangement, and but for magnetic metals and some other magnets set the film's thinning and inner displacements and each slab's far face, which DFT holds as they are. r²SCAN+rVV10 in our DFT code (PAW, 480 eV, dipole correction) relaxed up to 6 Å on each side of the interface, and the same atoms of each slab alone, for up to three pairs of endings. The values are those of the pair with the highest work of separation less the cost of its two cuts, which is the potential's less what the bare slabs gain in DFT. Band edges are those of the unstrained bulk crystals in HSE06, plus any spin–orbit shift from r²SCAN in VASP, lined up by the atoms' potentials in each slab's middle, and followed to the interface along any field there.", "check_against_measurements": {"summary": "The barriers were compared with published measurements on 249 pairs, whatever face was measured and with a pair's two barriers related by its measured gap, and were 0.45 eV off for electrons and 0.53 for holes (root mean square), with the largest misses on wide gaps. Their differences between two substrates under one metal beat predicting none, though for electrons only narrowly without the gaps of over 5 eV, but those between two metals on one substrate didn't: they were 0.44 eV off against 0.38, though 70% of those measured at 0.2 eV or more had the right sign. The works were compared with those of 62 pairs, mostly from liquid drops on ceramics or glass and then raised by 28% (the median by which the solid metals' calculated surface energies exceed their liquids' measured surface tensions), and were 0.76 J/m² too high on average, most of all on nitrides, SiC and diamond, and their differences were worse than predicting none (1.04 against 0.54 J/m²). The dipole is unchecked. Where two metals' barriers were calculated to differ by 0.65 eV or more, the measured difference was typically a third of that, so a ranking of metals is the calculation's, and may not hold in real contacts. The 25 electron barriers that were calculated at 0.6 eV or less, with 1.5 eV or more for holes, were 0.5 eV too low on average. About a fifth of the library was added after this comparison: most of its magnets, ordered alloys and semimetals, every crystal of over 24 atoms, and those with Pr, Nd or a noble gas. Eleven electron barriers with those metals, seven of them Cr's, were then 0.77 eV off, or 0.43 without Cr on BN, which was 2.2 eV too low. Three more were stopped unfinished.", "properties": {"electron barrier": {"bar": "missed, with an error in a change of substrate of 0.63 eV, against a bar of 0.40 and 1.31 for predicting no change", "least_change_taken_as_resolved": "0.65 eV"}, "hole barrier": {"bar": "missed, with an error in a change of substrate of 0.80 eV, against a bar of 0.40 and 1.71 for predicting no change", "least_change_taken_as_resolved": "0.8 eV"}}, "failed": {"a barrier's change between two metals on one substrate": "an error of 0.44 eV, against a bar of 0.40 and 0.38 for predicting no change", "work of separation": "an error in a change of 1.04 J/m², against a bar of 0.45 and 0.54 for predicting no change"}}, "known_limit": "Against measurements of liquid metals on crystals with a gap, this method's works of separation did worse than predicting no change. They are those of ideal, clean faces, and can be many times the measured ones, above all on diamond, SiC and nitrides. Our DFT code often warns that a k-mesh, which is shifted off Γ, lacks the crystal's symmetry. For 107 bulk crystals with that warning, the HSE06 gaps were within 0.1 eV of VASP's. Its effect on the slabs is untested.", "warnings": ["Nothing tests how far the two crystals would react in time, or whether this interface could be grown. Other faces, endings or oxygen contents can give very different values."], "caution": "Some of these results are doubtful; see the notes after them.", "substrate": {"formula": "GaSb", "space_group": "F-43m", "lattice_lengths_A": [6.11, 6.11, 6.11], "face": "(110)", "cells_in_the_ending": 1, "outer_planes_before_relaxing": "GaSb, GaSb at 2.2 Å", "on_the_relaxed_bare_face": "each element's outermost atom lies at a depth of 0.0 Å for Sb and 0.8 Å for Ga", "hse06_gap_eV": 0.61, "r2scan_rvv10_gap_without_spin_orbit_coupling_eV": 0.49, "spin_orbit_coupling_included": true, "bare_ionisation_energy_eV": 4.57, "bare_electron_affinity_eV": 3.96}, "film": {"formula": "K", "space_group": "Im-3m", "lattice_lengths_A": [5.304, 5.304, 5.304], "face": "(110)", "cells_in_the_ending": 1, "outer_planes_before_relaxing": "K, K at 3.8 Å", "note": "The lattice lengths are the unstrained crystal's, and the bare levels the strained film's.", "bare_work_function_eV": 2.42}, "fit": "4 cells of K(110) on 3 of GaSb(110), with [1-10] along [1-1-2], in 79.2 Å² and 82 atoms; the film is strained by −0.2% and −0.2% in the plane and +0.1% along its normal", "values": {"electron_barrier_eV": 0.34, "hole_barrier_eV": 0.27, "work_of_separation_J_per_m2": 0.8, "shortest_distance_across_A": 3.2, "interface_dipole_eV": -1.88}, "standard_errors": {}, "definitions": {"electron_barrier_eV": "The substrate's conduction edge less the Fermi level.", "hole_barrier_eV": "The Fermi level less the substrate's valence edge.", "work_of_separation_J_per_m2": "The energy to part the interface into two relaxed slabs, with the film still strained.", "shortest_distance_across_A": "The shortest distance between an atom of the substrate and one of the film.", "interface_dipole_eV": "How far joining raises the film's levels against the substrate's, from where a common vacuum level puts them."}, "search": ["the learned potential PET-MAD, with D3's dispersion, relaxed 32 placings, and has a work of separation of 0.78 J/m² for this one", "GaSb ends, before relaxing and in one cell of its face, in GaSb, GaSb at 2.2 Å"], "other_endings": [], "bonding": "shortest distance across 3.20 Å (K–Ga, the film's atom first); contacts within 1.17 times their covalent radii and 0.7 Å of both atoms' shortest: K–Ga 6.3 per nm² at 3.20–3.73 Å, K–Sb 12.6 per nm² at 3.40–3.77 Å", "structure": {"cell_A": [[4.32, 6.11, 0.0], [-8.64, 6.11, 0.0], [0.0, 0.0, 50.4]], "symbols": "Ga Sb Ga Sb Ga Sb Ga Sb Ga Sb Ga Sb Ga Sb Ga Sb Ga Sb Ga Sb Ga Sb Ga Sb Ga Sb Ga Sb Ga Sb Ga Sb Ga Sb Ga Sb Ga Sb Ga Sb Ga Sb Ga Sb Ga Sb Ga Sb Ga Sb Ga Sb Ga Sb Ga Sb Ga Sb Ga Sb Ga Sb Ga Sb Ga Sb K K K K K K K K K K K K K K K K", "substrate_atoms": 66, "positions_from_the_learned_potential_A": [[-0.01, 6.57, 8.23], [-2.17, 7.85, 7.45], [-2.16, 9.14, 9.79], [-4.32, 4.57, 9.92], [-4.32, 6.12, 12.06], [-2.16, 7.66, 12.03], [-2.16, 9.16, 14.21], [-4.32, 10.69, 14.21], [-4.32, 6.11, 16.37], [-2.16, 7.64, 16.37], [-2.16, 9.16, 18.53], [-4.32, 10.69, 18.53], [-4.32, 6.11, 20.69], [-2.16, 7.64, 20.69], [-2.16, 9.16, 22.85], [-4.32, 10.69, 22.85], [-4.33, 6.14, 24.97], [-2.16, 7.66, 25.04], [-2.23, 9.21, 27.21], [-4.38, 10.73, 27.23], [-4.37, 6.64, 28.75], [-2.13, 7.75, 29.55], [-4.33, 6.57, 8.23], [-6.49, 7.85, 7.45], [-6.48, 9.14, 9.79], [-4.32, 10.68, 9.92], [0.0, 0.01, 12.06], [-6.48, 7.66, 12.03], [-6.48, 9.16, 14.21], [0.0, 4.58, 14.21], [0.0, 0.0, 16.37], [-6.48, 7.64, 16.37], [2.16, 3.05, 18.53], [0.0, 4.58, 18.53], [0.0, 0.0, 20.69], [-6.48, 7.64, 20.69], [-6.48, 9.16, 22.85], [0.0, 4.58, 22.85], [4.31, 6.09, 25.02], [-6.51, 7.63, 25.03], [-6.44, 9.08, 27.25], [0.05, 4.6, 27.11], [-4.41, 11.8, 29.71], [-6.64, 7.62, 29.53], [-0.01, 0.46, 8.23], [-2.17, 1.74, 7.45], [-2.16, 3.03, 9.79], [0.0, 4.57, 9.92], [0.0, 6.12, 12.06], [-2.16, 1.55, 12.03], [-2.16, 3.05, 14.21], [-4.32, 4.58, 14.21], [0.0, 6.11, 16.37], [2.16, 7.64, 16.37], [-2.16, 3.05, 18.53], [-4.32, 4.58, 18.53], [0.0, 6.11, 20.69], [2.16, 7.64, 20.69], [-2.16, 3.05, 22.85], [-4.32, 4.58, 22.85], [0.01, 6.15, 24.96], [-2.14, 1.56, 25.03], [-2.12, 3.07, 27.23], [-4.32, 4.59, 27.14], [0.08, 6.76, 28.58], [-2.04, 1.71, 29.53], [-2.03, 2.53, 42.95], [0.13, 1.0, 39.2], [-2.23, 2.65, 35.71], [-0.08, 1.15, 32.49], [-2.03, 7.11, 42.95], [0.13, 5.59, 39.2], [-1.72, 6.87, 34.5], [0.86, 4.58, 30.72], [-6.35, 5.58, 42.95], [-4.19, 4.06, 39.2], [-6.12, 5.45, 35.46], [-4.26, 4.06, 30.92], [2.29, 4.06, 42.95], [-4.19, 8.64, 39.2], [2.21, 4.09, 35.55], [-4.33, 9.03, 31.79]], "relaxed_positions_A": [[-0.01, 6.57, 8.23], [-2.17, 7.85, 7.45], [-2.16, 9.14, 9.79], [-4.32, 4.57, 9.92], [-4.32, 6.12, 12.06], [-2.16, 7.66, 12.03], [-2.16, 9.16, 14.21], [-4.32, 10.69, 14.21], [-4.32, 6.11, 16.37], [-2.16, 7.64, 16.37], [-2.16, 9.16, 18.53], [-4.32, 10.69, 18.53], [-4.32, 6.11, 20.69], [-2.16, 7.64, 20.69], [-2.16, 9.16, 22.85], [-4.32, 10.69, 22.85], [-4.32, 6.14, 24.97], [-2.15, 7.66, 25.04], [-2.25, 9.22, 27.21], [-4.39, 10.74, 27.22], [-4.4, 6.68, 28.67], [-2.16, 7.75, 29.51], [-4.33, 6.57, 8.23], [-6.49, 7.85, 7.45], [-6.48, 9.14, 9.79], [-4.32, 10.68, 9.92], [0.0, 0.01, 12.06], [-6.48, 7.66, 12.03], [-6.48, 9.16, 14.21], [0.0, 4.58, 14.21], [0.0, 0.0, 16.37], [-6.48, 7.64, 16.37], [2.16, 3.05, 18.53], [0.0, 4.58, 18.53], [0.0, 0.0, 20.69], [-6.48, 7.64, 20.69], [-6.48, 9.16, 22.85], [0.0, 4.58, 22.85], [4.3, 6.09, 25.02], [-6.5, 7.63, 25.02], [-6.44, 9.08, 27.24], [0.06, 4.59, 27.12], [-4.41, 11.85, 29.67], [-6.66, 7.62, 29.53], [-0.01, 0.46, 8.23], [-2.17, 1.74, 7.45], [-2.16, 3.03, 9.79], [0.0, 4.57, 9.92], [0.0, 6.12, 12.06], [-2.16, 1.55, 12.03], [-2.16, 3.05, 14.21], [-4.32, 4.58, 14.21], [0.0, 6.11, 16.37], [2.16, 7.64, 16.37], [-2.16, 3.05, 18.53], [-4.32, 4.58, 18.53], [0.0, 6.11, 20.69], [2.16, 7.64, 20.69], [-2.16, 3.05, 22.85], [-4.32, 4.58, 22.85], [0.02, 6.14, 24.97], [-2.15, 1.57, 25.04], [-2.12, 3.06, 27.25], [-4.32, 4.56, 27.12], [0.09, 6.86, 28.46], [-2.02, 1.69, 29.53], [-2.03, 2.53, 43.01], [0.13, 1.0, 39.27], [-2.18, 2.65, 35.73], [-0.1, 1.21, 32.47], [-2.03, 7.11, 43.01], [0.13, 5.59, 39.27], [-1.7, 6.88, 34.55], [0.82, 4.65, 30.69], [-6.35, 5.58, 43.01], [-4.19, 4.06, 39.27], [-6.14, 5.46, 35.5], [-4.26, 4.05, 30.86], [2.29, 4.06, 43.01], [-4.19, 8.64, 39.27], [2.23, 4.1, 35.59], [-4.34, 9.08, 31.74]], "largest_force_eV_per_A": 0.051}, "notes_on_the_results": {"warnings": ["The joined cell has rearranged, moving an atom of K in K by 1.6 Å, and another search could end elsewhere.", "In the joined cell, through much of the slab of K, some distances between neighbours have changed by about 0.5 Å beyond any strain, so it may no longer have the structure that is named."]}, "run_times": ["structure search with the learned potential PET-MAD and D3 (82 atoms): 186 s on 16 vCPUs (AMD EPYC).", "r²SCAN+rVV10 potentials and edges of a bulk crystal in our DFT code (2 atoms): 4 s on 16 vCPUs (AMD EPYC).", "HSE06 band edges of a bulk crystal in our DFT code (2 atoms): 8 s on 16 vCPUs (AMD EPYC).", "r²SCAN+rVV10 relaxation of a slab in our DFT code, 2 runs (66 to 82 atoms): 57 to 194 s each on 16 vCPUs (AMD EPYC, Intel Xeon).", "r²SCAN+rVV10 single point of a slab in our DFT code, 2 runs (66 to 82 atoms): 107 to 243 s each on 16 vCPUs (AMD EPYC, Intel Xeon).", "r²SCAN+rVV10 relaxation of a slab in our DFT code (16 atoms): 58 s on 16 vCPUs (AMD EPYC).", "r²SCAN+rVV10 single point of a slab in our DFT code (16 atoms): 28 s on 16 vCPUs (AMD EPYC)."]}